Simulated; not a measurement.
{"series": "Thermal ALD on Ru(10-15) from Ru(chd)(CO)3", "what_changes": "the co-reactant", "about": "These values are gathered from the members' own records, and the series may have further members that aren't given here. A pair of members is compared in the methods that have both. The methods disagree on it if two put it in opposite orders, each by more than any stated margin, and it's otherwise too close to tell if one is within that margin. Signs are counted likewise. A percentage is null where the mean size is within the margin. Agreement between methods doesn't show that they're right.", "quantities": [{"quantity": "the lowest temperature at which the film grows, limited or not, in K", "methods_and_checks": ["Our own mean-field simulations of thermal ALD on one face of the film, every 25 °C from 50 to 650 °C, with rate constants from plane-wave DFT: rev-vdW-DF2's structures and vibrations, and each functional's single points. Doses are 10 Pa of the precursor for 2 s and 100 Pa of each co-reactant for 10 s. optB88-vdW is close kin to rev-vdW-DF2, and RPBE has no dispersion, which can give a molecule a false barrier to landing. The model has only the film's own surface and buries free carbon only where a quantity says so, so it can miss the decomposition that ends a real window. It assumes that by-products never return, so that an uphill cycle can run, that a dose of Si or B limits itself, and that just one layer of a compound film can react in a cycle, and mixes freely. It also assumes that H and a co-reactant's own species don't crowd the precursor's, though in DFT's layers they do. Many windows rest on that, so a note gives rev-vdW-DF2's value with shared crowding where it differs. Each cycle has its own list of steps, whose choice can change a carbon-bearing precursor's growth hundreds of times, and decide whether there is any. A full layer can jam, since a step's products need their whole size in it, which can give a false lack of growth. Growth can be very sensitive to those sizes: making one residue 7% smaller cut one cycle's a hundredfold, and giving fragments that differ only in H their own sizes, in place of one, moved some onsets by over 200 K, in several functionals alike. Growth counts as the film's where it's near its composition, the precursor doesn't go on depositing with its residues, and no one foreign solid stays favoured, with over one atom a nm² of its foreign elements on the face, through all the doses (in unlimited growth, the precursor's) of the last cycle, or of most of the last ones where they swing. One usually is after some dose, so a real film may be impure. Growth doesn't count as self-limited where a longer dose of the precursor, or of a co-reactant with Al or Zn, was found to raise the deposit steeply, to several layers. All four functionals put every checked deposition from a halide, a carbonyl or RuO4 too far uphill, by about half of its enthalpy's mean size, so a lack of growth, or etching, may be false even where they agree. This model missed our pass mark against published processes (70% of each outcome right, and temperatures within 50 K, better than guessing their median and 75% in order). So did an earlier version, whose cases guided its changes. It ran at its own doses, on flat faces, and is fitted to no case, but wasn't built blind to any. Growth counted, self-limited or not, at any temperature that the paper tried, unless one foreign solid stayed favoured. The figures are rev-vdW-DF2's. Its new cases are too few for a pass. Of 6 processes that grew the metal, it grew it in 3, but all of those are just old cases with one more dose. In 6 that grew an oxide or a nitride, it grew no metal, but nothing else either. For 7 precursors, its temperatures of decomposition were a mean 219 K from the published ones (42% of the absolute temperature; +162 K with its sign), or 120 K (23%; +40 K) if their carbon can become graphite, against 85 K for guessing their median. Many of the published ones are only upper bounds, and one is disputed. On the old cases, which are no test of the changes, it grew the metal in 19 of the 24 that did (RPBE in 4, and rev-vdW-DF2 in 2 if every adsorbate crowds every other), and wrongly in 3 of the 11 that didn't. It was off by 78 K (16%; +58 K) in 18 lowest reported temperatures of growth, against 47 K for guessing, and by 267 K (50%; +255 K) in 8 of decomposition, or 126 K (24%; +37 K) with graphite, against 86 K. Temperatures outside 50 to 650 °C count as those ends, and without graphite 9 of the 15 precursors didn't decompose below 650 °C. Most of the processes that grew the metal burn the ligands of Ru, Rh or Ir, and none confirms the model's growth from a chloride, or of a silicide or an aluminide. The model also missed our pass mark on published processes for Co, Cu, Ni, Pt, W and four nitrides, with no silicide or aluminide among them. They were listed beforehand, but the model was then changed after runs on closely related cycles, and a few weren't calculated. In rev-vdW-DF2 it grew the metal in 13 of 15 that did (7 if every adsorbate crowds every other, and 4 in RPBE), though two of those were only a Cu precursor's own decomposition. The count stayed at 13 until more of nitrogen's steps were added, which made it 14, but that came after these results had been seen, so the gain is no test. It grew the metal in just 2 of 12 more that had been set aside as poorer tests. It grew a conducting nitride in 2 of 10 that did, and only from 450 °C. Of 28 that gave an oxide, another nitride or nothing, it wrongly grew the conductor in 11 (4 with that crowding), and nothing in 14. With O₂ or O₃ as the only co-reactant, all 12 processes of Co, Cu, Ni and W really gave oxides, but it gave the metal in 7. It was off by a mean 122 K (23% of the absolute temperature; +89 K with its sign) in 11 lowest reported temperatures of growth, most of all on the nitrides, against 79 K for guessing their median. In 11 temperatures of decomposition, many only bounds and none on Cu or Ni, it was off by 264 K (51%; +264 K), or 135 K (26%; +84 K) with graphite, against 66 K. Those figures count as 650 °C the 2 that didn't grow below that, and the 7 that didn't decompose (1 with graphite)."], "members": [{"member": "CH3OH", "note": "None up to 923 K in rev-vdW-DF2, r²SCAN+rVV10 and optB88-vdW. How much of it would form wasn't calculated. In the model all sites are alike, and each fragment and top has the best place that was found, so on this face every site can act as the step's edge, and the terraces have no paths of their own. As the precursor lands, a ligand already lets go of much of its hold on the metal, so its binding includes that, and its first barriers aren't those of the whole molecule. Whether a search finds such a form is partly chance, and can make similar precursors' binding differ by over 2 eV. The precursor's carbon has no sink in the model's main runs, so any that stays shuts the face, and limits the growth by assumption. A lack of deposition by the precursor alone, or a window's upper end, is therefore no sign that it's stable. In the other limit, if its carbon can also become graphite with no barrier, which may be too easy, the precursor alone first goes on depositing at 50 °C in rev-vdW-DF2. Only bare C atoms and chains become graphite, so any other fragments can jam the face, and delay that by over 100 K. Growth counts as self-limited at 500 to 650 °C in rev-vdW-DF2; 550 and 650 °C in r²SCAN+rVV10, though it's unlimited at a lower temperature. Only thresholds tell the two apart, so it may still rise in step with the dose."}, {"member": "H2", "note": "None up to 923 K in rev-vdW-DF2, r²SCAN+rVV10 and optB88-vdW. How much of it would form wasn't calculated. In the model all sites are alike, and each fragment and top has the best place that was found, so on this face every site can act as the step's edge, and the terraces have no paths of their own. As the precursor lands, a ligand already lets go of much of its hold on the metal, so its binding includes that, and its first barriers aren't those of the whole molecule. Whether a search finds such a form is partly chance, and can make similar precursors' binding differ by over 2 eV. The precursor's carbon has no sink in the model's main runs, so any that stays shuts the face, and limits the growth by assumption. A lack of deposition by the precursor alone, or a window's upper end, is therefore no sign that it's stable. In the other limit, if its carbon can also become graphite with no barrier, which may be too easy, the precursor alone first goes on depositing at 50 °C in rev-vdW-DF2. Only bare C atoms and chains become graphite, so any other fragments can jam the face, and delay that by over 100 K. "}, {"member": "H2O", "note": "Perhaps lower in RPBE. With shared crowding, none. How much of it would form wasn't calculated. In the model all sites are alike, and each fragment and top has the best place that was found, so on this face every site can act as the step's edge, and the terraces have no paths of their own. As the precursor lands, a ligand already lets go of much of its hold on the metal, so its binding includes that, and its first barriers aren't those of the whole molecule. Whether a search finds such a form is partly chance, and can make similar precursors' binding differ by over 2 eV. The precursor's carbon has no sink in the model's main runs, so any that stays shuts the face, and limits the growth by assumption. A lack of deposition by the precursor alone, or a window's upper end, is therefore no sign that it's stable. In the other limit, if its carbon can also become graphite with no barrier, which may be too easy, the precursor alone first goes on depositing at 50 °C in rev-vdW-DF2. Only bare C atoms and chains become graphite, so any other fragments can jam the face, and delay that by over 100 K. ", "rev-vdW-DF2": 423.0}, {"member": "HCOOH", "note": "Perhaps lower in optB88-vdW and RPBE. With shared crowding, 473 K. How much of it would form wasn't calculated. In the model all sites are alike, and each fragment and top has the best place that was found, so on this face every site can act as the step's edge, and the terraces have no paths of their own. As the precursor lands, a ligand already lets go of much of its hold on the metal, so its binding includes that, and its first barriers aren't those of the whole molecule. Whether a search finds such a form is partly chance, and can make similar precursors' binding differ by over 2 eV. The precursor's carbon has no sink in the model's main runs, so any that stays shuts the face, and limits the growth by assumption. A lack of deposition by the precursor alone, or a window's upper end, is therefore no sign that it's stable. In the other limit, if its carbon can also become graphite with no barrier, which may be too easy, the precursor alone first goes on depositing at 50 °C in rev-vdW-DF2. Only bare C atoms and chains become graphite, so any other fragments can jam the face, and delay that by over 100 K. ", "r²SCAN+rVV10": 523.0}, {"member": "N2H4", "note": "None up to 923 K in rev-vdW-DF2, r²SCAN+rVV10 and optB88-vdW. How much of it would form wasn't calculated. In the model all sites are alike, and each fragment and top has the best place that was found, so on this face every site can act as the step's edge, and the terraces have no paths of their own. As the precursor lands, a ligand already lets go of much of its hold on the metal, so its binding includes that, and its first barriers aren't those of the whole molecule. Whether a search finds such a form is partly chance, and can make similar precursors' binding differ by over 2 eV. The precursor's carbon has no sink in the model's main runs, so any that stays shuts the face, and limits the growth by assumption. A lack of deposition by the precursor alone, or a window's upper end, is therefore no sign that it's stable. In the other limit, if its carbon can also become graphite with no barrier, which may be too easy, the precursor alone first goes on depositing at 50 °C in rev-vdW-DF2. Only bare C atoms and chains become graphite, so any other fragments can jam the face, and delay that by over 100 K."}, {"member": "NH3", "note": "None up to 923 K in rev-vdW-DF2, r²SCAN+rVV10 and optB88-vdW. How much of it would form wasn't calculated. In the model all sites are alike, and each fragment and top has the best place that was found, so on this face every site can act as the step's edge, and the terraces have no paths of their own. As the precursor lands, a ligand already lets go of much of its hold on the metal, so its binding includes that, and its first barriers aren't those of the whole molecule. Whether a search finds such a form is partly chance, and can make similar precursors' binding differ by over 2 eV. The precursor's carbon has no sink in the model's main runs, so any that stays shuts the face, and limits the growth by assumption. A lack of deposition by the precursor alone, or a window's upper end, is therefore no sign that it's stable. In the other limit, if its carbon can also become graphite with no barrier, which may be too easy, the precursor alone first goes on depositing at 50 °C in rev-vdW-DF2. Only bare C atoms and chains become graphite, so any other fragments can jam the face, and delay that by over 100 K."}, {"member": "O2", "note": "None up to 923 K in optB88-vdW. Perhaps lower in rev-vdW-DF2 and RPBE. With shared crowding, none. The cycles already deposit from 348 K in optB88-vdW (solid C), and only the favouring of that solid keeps this from counting. How much of it would form wasn't calculated. At 50 °C rev-vdW-DF2 favours solid C after Ru(chd)(CO)3, by 0.05 eV an atom; and RuO2 after O2, by 0.89 eV an atom. The model keeps such atoms on top, for another dose to remove, so a real film may be less pure, or that solid. In the model all sites are alike, and each fragment and top has the best place that was found, so on this face every site can act as the step's edge, and the terraces have no paths of their own. As the precursor lands, a ligand already lets go of much of its hold on the metal, so its binding includes that, and its first barriers aren't those of the whole molecule. Whether a search finds such a form is partly chance, and can make similar precursors' binding differ by over 2 eV. The precursor's carbon has no sink in the model's main runs, so any that stays shuts the face, and limits the growth by assumption. A lack of deposition by the precursor alone, or a window's upper end, is therefore no sign that it's stable. In the other limit, if its carbon can also become graphite with no barrier, which may be too easy, the precursor alone first goes on depositing at 50 °C in rev-vdW-DF2. Only bare C atoms and chains become graphite, so any other fragments can jam the face, and delay that by over 100 K. RuO2 or RuO3 leaves as fast as its vapour pressure in the model allows at 550 to 650 °C in rev-vdW-DF2; 600 to 650 °C in r²SCAN+rVV10; 525 to 650 °C in optB88-vdW; 400 to 575 °C in RPBE. That rate is an upper bound, and the pressure can be several powers of ten off, so any etching, onset or end of growth there is unsure. Near or below the simulated amounts of O*, DFT's layers rebuild the face or react, so their saturation is unsure, and a real face may go on reacting.", "r²SCAN+rVV10": 348.0}, {"member": "O2 and then H2", "note": "None up to 923 K in optB88-vdW. Perhaps lower in rev-vdW-DF2, r²SCAN+rVV10 and RPBE. With shared crowding, none. How much of it would form wasn't calculated. At 50 °C rev-vdW-DF2 favours solid C after Ru(chd)(CO)3, by 0.33 eV an atom; and RuO2 after O2, by 0.89 eV an atom. The model keeps such atoms on top, for another dose to remove, so a real film may be less pure, or that solid. In the model all sites are alike, and each fragment and top has the best place that was found, so on this face every site can act as the step's edge, and the terraces have no paths of their own. As the precursor lands, a ligand already lets go of much of its hold on the metal, so its binding includes that, and its first barriers aren't those of the whole molecule. Whether a search finds such a form is partly chance, and can make similar precursors' binding differ by over 2 eV. The precursor's carbon has no sink in the model's main runs, so any that stays shuts the face, and limits the growth by assumption. A lack of deposition by the precursor alone, or a window's upper end, is therefore no sign that it's stable. In the other limit, if its carbon can also become graphite with no barrier, which may be too easy, the precursor alone first goes on depositing at 50 °C in rev-vdW-DF2. Only bare C atoms and chains become graphite, so any other fragments can jam the face, and delay that by over 100 K. RuO2 or RuO3 leaves as fast as its vapour pressure in the model allows at 550 to 650 °C in rev-vdW-DF2; 600 to 650 °C in r²SCAN+rVV10; 525 to 650 °C in optB88-vdW; 400 to 575 °C in RPBE. That rate is an upper bound, and the pressure can be several powers of ten off, so any etching, onset or end of growth there is unsure. Near or below the simulated amounts of O*, DFT's layers rebuild the face or react, so their saturation is unsure, and a real face may go on reacting."}, {"member": "O3", "note": "None up to 923 K in optB88-vdW. Perhaps lower in rev-vdW-DF2 and RPBE. With shared crowding, none. The cycles already deposit from 348 K in optB88-vdW (solid C), and only the favouring of that solid keeps this from counting. How much of it would form wasn't calculated. At 50 °C rev-vdW-DF2 favours solid C after Ru(chd)(CO)3, by 0.05 eV an atom; and RuO2 after O3, by 0.89 eV an atom. The model keeps such atoms on top, for another dose to remove, so a real film may be less pure, or that solid. In the model all sites are alike, and each fragment and top has the best place that was found, so on this face every site can act as the step's edge, and the terraces have no paths of their own. As the precursor lands, a ligand already lets go of much of its hold on the metal, so its binding includes that, and its first barriers aren't those of the whole molecule. Whether a search finds such a form is partly chance, and can make similar precursors' binding differ by over 2 eV. The precursor's carbon has no sink in the model's main runs, so any that stays shuts the face, and limits the growth by assumption. A lack of deposition by the precursor alone, or a window's upper end, is therefore no sign that it's stable. In the other limit, if its carbon can also become graphite with no barrier, which may be too easy, the precursor alone first goes on depositing at 50 °C in rev-vdW-DF2. Only bare C atoms and chains become graphite, so any other fragments can jam the face, and delay that by over 100 K. RuO2 or RuO3 leaves as fast as its vapour pressure in the model allows at 550 to 650 °C in rev-vdW-DF2; 600 to 650 °C in r²SCAN+rVV10; 525 to 650 °C in optB88-vdW; 400 to 600 °C in RPBE. That rate is an upper bound, and the pressure can be several powers of ten off, so any etching, onset or end of growth there is unsure. Near or below the simulated amounts of O*, DFT's layers rebuild the face or react, so their saturation is unsure, and a real face may go on reacting.", "r²SCAN+rVV10": 348.0}, {"member": "O3 and then H2", "note": "None up to 923 K in optB88-vdW. Perhaps lower in rev-vdW-DF2, r²SCAN+rVV10 and RPBE. With shared crowding, none. How much of it would form wasn't calculated. At 50 °C rev-vdW-DF2 favours solid C after Ru(chd)(CO)3, by 0.33 eV an atom; and RuO2 after O3, by 0.89 eV an atom. The model keeps such atoms on top, for another dose to remove, so a real film may be less pure, or that solid. In the model all sites are alike, and each fragment and top has the best place that was found, so on this face every site can act as the step's edge, and the terraces have no paths of their own. As the precursor lands, a ligand already lets go of much of its hold on the metal, so its binding includes that, and its first barriers aren't those of the whole molecule. Whether a search finds such a form is partly chance, and can make similar precursors' binding differ by over 2 eV. The precursor's carbon has no sink in the model's main runs, so any that stays shuts the face, and limits the growth by assumption. A lack of deposition by the precursor alone, or a window's upper end, is therefore no sign that it's stable. In the other limit, if its carbon can also become graphite with no barrier, which may be too easy, the precursor alone first goes on depositing at 50 °C in rev-vdW-DF2. Only bare C atoms and chains become graphite, so any other fragments can jam the face, and delay that by over 100 K. RuO2 or RuO3 leaves as fast as its vapour pressure in the model allows at 550 to 650 °C in rev-vdW-DF2; 600 to 650 °C in r²SCAN+rVV10; 525 to 650 °C in optB88-vdW; 400 to 600 °C in RPBE. That rate is an upper bound, and the pressure can be several powers of ten off, so any etching, onset or end of growth there is unsure. Near or below the simulated amounts of O*, DFT's layers rebuild the face or react, so their saturation is unsure, and a real face may go on reacting."}]}, {"quantity": "the width of the film's window of self-limited growth up to 400 °C, in K (25 for each temperature in it)", "methods_and_checks": ["Our own mean-field simulations of thermal ALD on one face of the film, every 25 °C from 50 to 650 °C, with rate constants from plane-wave DFT: rev-vdW-DF2's structures and vibrations, and each functional's single points. Doses are 10 Pa of the precursor for 2 s and 100 Pa of each co-reactant for 10 s. optB88-vdW is close kin to rev-vdW-DF2, and RPBE has no dispersion, which can give a molecule a false barrier to landing. The model has only the film's own surface and buries free carbon only where a quantity says so, so it can miss the decomposition that ends a real window. It assumes that by-products never return, so that an uphill cycle can run, that a dose of Si or B limits itself, and that just one layer of a compound film can react in a cycle, and mixes freely. It also assumes that H and a co-reactant's own species don't crowd the precursor's, though in DFT's layers they do. Many windows rest on that, so a note gives rev-vdW-DF2's value with shared crowding where it differs. Each cycle has its own list of steps, whose choice can change a carbon-bearing precursor's growth hundreds of times, and decide whether there is any. A full layer can jam, since a step's products need their whole size in it, which can give a false lack of growth. Growth can be very sensitive to those sizes: making one residue 7% smaller cut one cycle's a hundredfold, and giving fragments that differ only in H their own sizes, in place of one, moved some onsets by over 200 K, in several functionals alike. Growth counts as the film's where it's near its composition, the precursor doesn't go on depositing with its residues, and no one foreign solid stays favoured, with over one atom a nm² of its foreign elements on the face, through all the doses (in unlimited growth, the precursor's) of the last cycle, or of most of the last ones where they swing. One usually is after some dose, so a real film may be impure. Growth doesn't count as self-limited where a longer dose of the precursor, or of a co-reactant with Al or Zn, was found to raise the deposit steeply, to several layers. All four functionals put every checked deposition from a halide, a carbonyl or RuO4 too far uphill, by about half of its enthalpy's mean size, so a lack of growth, or etching, may be false even where they agree. This model missed our pass mark against published processes (70% of each outcome right, and temperatures within 50 K, better than guessing their median and 75% in order). So did an earlier version, whose cases guided its changes. It ran at its own doses, on flat faces, and is fitted to no case, but wasn't built blind to any. Growth counted, self-limited or not, at any temperature that the paper tried, unless one foreign solid stayed favoured. The figures are rev-vdW-DF2's. Its new cases are too few for a pass. Of 6 processes that grew the metal, it grew it in 3, but all of those are just old cases with one more dose. In 6 that grew an oxide or a nitride, it grew no metal, but nothing else either. For 7 precursors, its temperatures of decomposition were a mean 219 K from the published ones (42% of the absolute temperature; +162 K with its sign), or 120 K (23%; +40 K) if their carbon can become graphite, against 85 K for guessing their median. Many of the published ones are only upper bounds, and one is disputed. On the old cases, which are no test of the changes, it grew the metal in 19 of the 24 that did (RPBE in 4, and rev-vdW-DF2 in 2 if every adsorbate crowds every other), and wrongly in 3 of the 11 that didn't. It was off by 78 K (16%; +58 K) in 18 lowest reported temperatures of growth, against 47 K for guessing, and by 267 K (50%; +255 K) in 8 of decomposition, or 126 K (24%; +37 K) with graphite, against 86 K. Temperatures outside 50 to 650 °C count as those ends, and without graphite 9 of the 15 precursors didn't decompose below 650 °C. Most of the processes that grew the metal burn the ligands of Ru, Rh or Ir, and none confirms the model's growth from a chloride, or of a silicide or an aluminide. The model also missed our pass mark on published processes for Co, Cu, Ni, Pt, W and four nitrides, with no silicide or aluminide among them. They were listed beforehand, but the model was then changed after runs on closely related cycles, and a few weren't calculated. In rev-vdW-DF2 it grew the metal in 13 of 15 that did (7 if every adsorbate crowds every other, and 4 in RPBE), though two of those were only a Cu precursor's own decomposition. The count stayed at 13 until more of nitrogen's steps were added, which made it 14, but that came after these results had been seen, so the gain is no test. It grew the metal in just 2 of 12 more that had been set aside as poorer tests. It grew a conducting nitride in 2 of 10 that did, and only from 450 °C. Of 28 that gave an oxide, another nitride or nothing, it wrongly grew the conductor in 11 (4 with that crowding), and nothing in 14. With O₂ or O₃ as the only co-reactant, all 12 processes of Co, Cu, Ni and W really gave oxides, but it gave the metal in 7. It was off by a mean 122 K (23% of the absolute temperature; +89 K with its sign) in 11 lowest reported temperatures of growth, most of all on the nitrides, against 79 K for guessing their median. In 11 temperatures of decomposition, many only bounds and none on Cu or Ni, it was off by 264 K (51%; +264 K), or 135 K (26%; +84 K) with graphite, against 66 K. Those figures count as 650 °C the 2 that didn't grow below that, and the 7 that didn't decompose (1 with graphite)."], "members": [{"member": "CH3OH", "note": "In the model all sites are alike, and each fragment and top has the best place that was found, so on this face every site can act as the step's edge, and the terraces have no paths of their own. As the precursor lands, a ligand already lets go of much of its hold on the metal, so its binding includes that, and its first barriers aren't those of the whole molecule. Whether a search finds such a form is partly chance, and can make similar precursors' binding differ by over 2 eV. The precursor's carbon has no sink in the model's main runs, so any that stays shuts the face, and limits the growth by assumption. A lack of deposition by the precursor alone, or a window's upper end, is therefore no sign that it's stable. In the other limit, if its carbon can also become graphite with no barrier, which may be too easy, the precursor alone first goes on depositing at 50 °C in rev-vdW-DF2. Only bare C atoms and chains become graphite, so any other fragments can jam the face, and delay that by over 100 K. Growth counts as self-limited at 500 to 650 °C in rev-vdW-DF2; 550 and 650 °C in r²SCAN+rVV10, though it's unlimited at a lower temperature. Only thresholds tell the two apart, so it may still rise in step with the dose.", "rev-vdW-DF2": 0.0, "r²SCAN+rVV10": 0.0, "optB88-vdW": 0.0, "RPBE": 0.0}, {"member": "H2", "note": "In the model all sites are alike, and each fragment and top has the best place that was found, so on this face every site can act as the step's edge, and the terraces have no paths of their own. As the precursor lands, a ligand already lets go of much of its hold on the metal, so its binding includes that, and its first barriers aren't those of the whole molecule. Whether a search finds such a form is partly chance, and can make similar precursors' binding differ by over 2 eV. The precursor's carbon has no sink in the model's main runs, so any that stays shuts the face, and limits the growth by assumption. A lack of deposition by the precursor alone, or a window's upper end, is therefore no sign that it's stable. In the other limit, if its carbon can also become graphite with no barrier, which may be too easy, the precursor alone first goes on depositing at 50 °C in rev-vdW-DF2. Only bare C atoms and chains become graphite, so any other fragments can jam the face, and delay that by over 100 K. ", "rev-vdW-DF2": 0.0, "r²SCAN+rVV10": 0.0, "optB88-vdW": 0.0, "RPBE": 0.0}, {"member": "H2O", "note": "In the model all sites are alike, and each fragment and top has the best place that was found, so on this face every site can act as the step's edge, and the terraces have no paths of their own. As the precursor lands, a ligand already lets go of much of its hold on the metal, so its binding includes that, and its first barriers aren't those of the whole molecule. Whether a search finds such a form is partly chance, and can make similar precursors' binding differ by over 2 eV. The precursor's carbon has no sink in the model's main runs, so any that stays shuts the face, and limits the growth by assumption. A lack of deposition by the precursor alone, or a window's upper end, is therefore no sign that it's stable. In the other limit, if its carbon can also become graphite with no barrier, which may be too easy, the precursor alone first goes on depositing at 50 °C in rev-vdW-DF2. Only bare C atoms and chains become graphite, so any other fragments can jam the face, and delay that by over 100 K. ", "rev-vdW-DF2": 0.0, "r²SCAN+rVV10": 0.0, "optB88-vdW": 0.0, "RPBE": 0.0}, {"member": "HCOOH", "note": "In the model all sites are alike, and each fragment and top has the best place that was found, so on this face every site can act as the step's edge, and the terraces have no paths of their own. As the precursor lands, a ligand already lets go of much of its hold on the metal, so its binding includes that, and its first barriers aren't those of the whole molecule. Whether a search finds such a form is partly chance, and can make similar precursors' binding differ by over 2 eV. The precursor's carbon has no sink in the model's main runs, so any that stays shuts the face, and limits the growth by assumption. A lack of deposition by the precursor alone, or a window's upper end, is therefore no sign that it's stable. In the other limit, if its carbon can also become graphite with no barrier, which may be too easy, the precursor alone first goes on depositing at 50 °C in rev-vdW-DF2. Only bare C atoms and chains become graphite, so any other fragments can jam the face, and delay that by over 100 K. ", "rev-vdW-DF2": 0.0, "r²SCAN+rVV10": 0.0, "optB88-vdW": 0.0, "RPBE": 0.0}, {"member": "N2H4", "note": "In the model all sites are alike, and each fragment and top has the best place that was found, so on this face every site can act as the step's edge, and the terraces have no paths of their own. As the precursor lands, a ligand already lets go of much of its hold on the metal, so its binding includes that, and its first barriers aren't those of the whole molecule. Whether a search finds such a form is partly chance, and can make similar precursors' binding differ by over 2 eV. The precursor's carbon has no sink in the model's main runs, so any that stays shuts the face, and limits the growth by assumption. A lack of deposition by the precursor alone, or a window's upper end, is therefore no sign that it's stable. In the other limit, if its carbon can also become graphite with no barrier, which may be too easy, the precursor alone first goes on depositing at 50 °C in rev-vdW-DF2. Only bare C atoms and chains become graphite, so any other fragments can jam the face, and delay that by over 100 K.", "rev-vdW-DF2": 0.0, "r²SCAN+rVV10": 0.0, "optB88-vdW": 0.0, "RPBE": 0.0}, {"member": "NH3", "note": "In the model all sites are alike, and each fragment and top has the best place that was found, so on this face every site can act as the step's edge, and the terraces have no paths of their own. As the precursor lands, a ligand already lets go of much of its hold on the metal, so its binding includes that, and its first barriers aren't those of the whole molecule. Whether a search finds such a form is partly chance, and can make similar precursors' binding differ by over 2 eV. The precursor's carbon has no sink in the model's main runs, so any that stays shuts the face, and limits the growth by assumption. A lack of deposition by the precursor alone, or a window's upper end, is therefore no sign that it's stable. In the other limit, if its carbon can also become graphite with no barrier, which may be too easy, the precursor alone first goes on depositing at 50 °C in rev-vdW-DF2. Only bare C atoms and chains become graphite, so any other fragments can jam the face, and delay that by over 100 K.", "rev-vdW-DF2": 0.0, "r²SCAN+rVV10": 0.0, "optB88-vdW": 0.0, "RPBE": 0.0}, {"member": "O2", "note": "With shared crowding, 0 K. At 50 °C rev-vdW-DF2 favours solid C after Ru(chd)(CO)3, by 0.05 eV an atom; and RuO2 after O2, by 0.89 eV an atom. The model keeps such atoms on top, for another dose to remove, so a real film may be less pure, or that solid. In the model all sites are alike, and each fragment and top has the best place that was found, so on this face every site can act as the step's edge, and the terraces have no paths of their own. As the precursor lands, a ligand already lets go of much of its hold on the metal, so its binding includes that, and its first barriers aren't those of the whole molecule. Whether a search finds such a form is partly chance, and can make similar precursors' binding differ by over 2 eV. The precursor's carbon has no sink in the model's main runs, so any that stays shuts the face, and limits the growth by assumption. A lack of deposition by the precursor alone, or a window's upper end, is therefore no sign that it's stable. In the other limit, if its carbon can also become graphite with no barrier, which may be too easy, the precursor alone first goes on depositing at 50 °C in rev-vdW-DF2. Only bare C atoms and chains become graphite, so any other fragments can jam the face, and delay that by over 100 K. RuO2 or RuO3 leaves as fast as its vapour pressure in the model allows at 550 to 650 °C in rev-vdW-DF2; 600 to 650 °C in r²SCAN+rVV10; 525 to 650 °C in optB88-vdW; 400 to 575 °C in RPBE. That rate is an upper bound, and the pressure can be several powers of ten off, so any etching, onset or end of growth there is unsure. Near or below the simulated amounts of O*, DFT's layers rebuild the face or react, so their saturation is unsure, and a real face may go on reacting.", "rev-vdW-DF2": 25.0, "r²SCAN+rVV10": 25.0, "optB88-vdW": 0.0, "RPBE": 0.0}, {"member": "O2 and then H2", "note": "With shared crowding, 0 K. At 50 °C rev-vdW-DF2 favours solid C after Ru(chd)(CO)3, by 0.33 eV an atom; and RuO2 after O2, by 0.89 eV an atom. The model keeps such atoms on top, for another dose to remove, so a real film may be less pure, or that solid. In the model all sites are alike, and each fragment and top has the best place that was found, so on this face every site can act as the step's edge, and the terraces have no paths of their own. As the precursor lands, a ligand already lets go of much of its hold on the metal, so its binding includes that, and its first barriers aren't those of the whole molecule. Whether a search finds such a form is partly chance, and can make similar precursors' binding differ by over 2 eV. The precursor's carbon has no sink in the model's main runs, so any that stays shuts the face, and limits the growth by assumption. A lack of deposition by the precursor alone, or a window's upper end, is therefore no sign that it's stable. In the other limit, if its carbon can also become graphite with no barrier, which may be too easy, the precursor alone first goes on depositing at 50 °C in rev-vdW-DF2. Only bare C atoms and chains become graphite, so any other fragments can jam the face, and delay that by over 100 K. RuO2 or RuO3 leaves as fast as its vapour pressure in the model allows at 550 to 650 °C in rev-vdW-DF2; 600 to 650 °C in r²SCAN+rVV10; 525 to 650 °C in optB88-vdW; 400 to 575 °C in RPBE. That rate is an upper bound, and the pressure can be several powers of ten off, so any etching, onset or end of growth there is unsure. Near or below the simulated amounts of O*, DFT's layers rebuild the face or react, so their saturation is unsure, and a real face may go on reacting.", "rev-vdW-DF2": 25.0, "r²SCAN+rVV10": 25.0, "optB88-vdW": 0.0, "RPBE": 0.0}, {"member": "O3", "note": "With shared crowding, 0 K. At 50 °C rev-vdW-DF2 favours solid C after Ru(chd)(CO)3, by 0.05 eV an atom; and RuO2 after O3, by 0.89 eV an atom. The model keeps such atoms on top, for another dose to remove, so a real film may be less pure, or that solid. In the model all sites are alike, and each fragment and top has the best place that was found, so on this face every site can act as the step's edge, and the terraces have no paths of their own. As the precursor lands, a ligand already lets go of much of its hold on the metal, so its binding includes that, and its first barriers aren't those of the whole molecule. Whether a search finds such a form is partly chance, and can make similar precursors' binding differ by over 2 eV. The precursor's carbon has no sink in the model's main runs, so any that stays shuts the face, and limits the growth by assumption. A lack of deposition by the precursor alone, or a window's upper end, is therefore no sign that it's stable. In the other limit, if its carbon can also become graphite with no barrier, which may be too easy, the precursor alone first goes on depositing at 50 °C in rev-vdW-DF2. Only bare C atoms and chains become graphite, so any other fragments can jam the face, and delay that by over 100 K. RuO2 or RuO3 leaves as fast as its vapour pressure in the model allows at 550 to 650 °C in rev-vdW-DF2; 600 to 650 °C in r²SCAN+rVV10; 525 to 650 °C in optB88-vdW; 400 to 600 °C in RPBE. That rate is an upper bound, and the pressure can be several powers of ten off, so any etching, onset or end of growth there is unsure. Near or below the simulated amounts of O*, DFT's layers rebuild the face or react, so their saturation is unsure, and a real face may go on reacting.", "rev-vdW-DF2": 25.0, "r²SCAN+rVV10": 25.0, "optB88-vdW": 0.0, "RPBE": 0.0}, {"member": "O3 and then H2", "note": "With shared crowding, 0 K. At 50 °C rev-vdW-DF2 favours solid C after Ru(chd)(CO)3, by 0.33 eV an atom; and RuO2 after O3, by 0.89 eV an atom. The model keeps such atoms on top, for another dose to remove, so a real film may be less pure, or that solid. In the model all sites are alike, and each fragment and top has the best place that was found, so on this face every site can act as the step's edge, and the terraces have no paths of their own. As the precursor lands, a ligand already lets go of much of its hold on the metal, so its binding includes that, and its first barriers aren't those of the whole molecule. Whether a search finds such a form is partly chance, and can make similar precursors' binding differ by over 2 eV. The precursor's carbon has no sink in the model's main runs, so any that stays shuts the face, and limits the growth by assumption. A lack of deposition by the precursor alone, or a window's upper end, is therefore no sign that it's stable. In the other limit, if its carbon can also become graphite with no barrier, which may be too easy, the precursor alone first goes on depositing at 50 °C in rev-vdW-DF2. Only bare C atoms and chains become graphite, so any other fragments can jam the face, and delay that by over 100 K. RuO2 or RuO3 leaves as fast as its vapour pressure in the model allows at 550 to 650 °C in rev-vdW-DF2; 600 to 650 °C in r²SCAN+rVV10; 525 to 650 °C in optB88-vdW; 400 to 600 °C in RPBE. That rate is an upper bound, and the pressure can be several powers of ten off, so any etching, onset or end of growth there is unsure. Near or below the simulated amounts of O*, DFT's layers rebuild the face or react, so their saturation is unsure, and a real face may go on reacting.", "rev-vdW-DF2": 25.0, "r²SCAN+rVV10": 25.0, "optB88-vdW": 0.0, "RPBE": 0.0}], "agreement": {"margin": 25.0, "all methods but RPBE": {"on_each_member's_sign": {"agree": 0, "disagree": 0, "too_close_to_tell": 10}, "on_each_pair's_order": {"agree": 0, "disagree": 0, "too_close_to_tell": 45}}, "all methods": {"on_each_member's_sign": {"agree": 0, "disagree": 0, "too_close_to_tell": 10}, "on_each_pair's_order": {"agree": 0, "disagree": 0, "too_close_to_tell": 45}}, "r²SCAN+rVV10 against rev-vdW-DF2": {"on_each_member's_sign": {"agree": 0, "disagree": 0, "too_close_to_tell": 10}, "on_each_pair's_order": {"agree": 0, "disagree": 0, "too_close_to_tell": 45}, "mean_difference": 0.0, "mean_absolute_difference_as_percent_of_the_mean_size": null, "mean_absolute_difference_in_changes_between_members_as_percent_of_their_mean_size": null}, "optB88-vdW against rev-vdW-DF2": {"on_each_member's_sign": {"agree": 0, "disagree": 0, "too_close_to_tell": 10}, "on_each_pair's_order": {"agree": 0, "disagree": 0, "too_close_to_tell": 45}, "mean_difference": -10.0, "mean_absolute_difference_as_percent_of_the_mean_size": null, "mean_absolute_difference_in_changes_between_members_as_percent_of_their_mean_size": null}, "RPBE against rev-vdW-DF2": {"on_each_member's_sign": {"agree": 0, "disagree": 0, "too_close_to_tell": 10}, "on_each_pair's_order": {"agree": 0, "disagree": 0, "too_close_to_tell": 45}, "mean_difference": -10.0, "mean_absolute_difference_as_percent_of_the_mean_size": null, "mean_absolute_difference_in_changes_between_members_as_percent_of_their_mean_size": null}}}]}